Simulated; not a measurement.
{"series": "The 180° wall on (010), with the tetragonal pattern reversed and the polar layers in register, which is locally Pbca, moving so that the threefold oxygens pass through the cations' plane, into the next tetrahedron along c, in bulk ZrO₂ that is strained across its polar axis", "what_changes": "the strain along b", "about": "These values are gathered from the members' own records, and the series may have further members that aren't given here. A pair of members is compared in the methods that have both. The methods disagree on it if two put it in opposite orders, each by more than any stated margin, and it's otherwise too close to tell if one is within that margin. Signs are counted likewise. A percentage is null where the mean size is within the margin. Agreement between methods doesn't show that they're right.", "quantities": [{"quantity": "the wall's energy, in mJ/m²", "methods_and_checks": ["Plane-wave PAW DFT at 0 K in the DFT code. r²SCAN+rVV10, r²SCAN and PBEsol each have their own structures, and the LDA and HSE06 are single points on the first's, scaled to their own lattices. No directly measured wall energy was found to check these against."], "members": [{"member": "−3%", "r²SCAN+rVV10": -62.6, "r²SCAN": -51.3, "PBEsol": -54.1, "LDA": -62.2, "HSE06": -44.0}, {"member": "−1.5%", "r²SCAN+rVV10": -40.9, "r²SCAN": -29.4, "PBEsol": -33.8, "LDA": -41.9, "HSE06": -21.8}, {"member": "0%", "r²SCAN+rVV10": -22.6, "r²SCAN": -10.8, "PBEsol": -16.9, "LDA": -25.5, "HSE06": -3.7}, {"member": "+1.5%", "r²SCAN+rVV10": -7.2, "r²SCAN": 4.6, "PBEsol": -3.0, "LDA": -12.5, "HSE06": 11.3}, {"member": "+3%", "r²SCAN+rVV10": 5.6, "r²SCAN": 17.9, "PBEsol": 8.3, "LDA": -2.4, "HSE06": 23.9}], "agreement": {"margin": 2.0, "all methods": {"on_each_member's_sign": {"agree": 3, "disagree": 2}, "on_each_pair's_order": {"agree": 10, "disagree": 0}}, "r²SCAN against r²SCAN+rVV10": {"on_each_member's_sign": {"agree": 4, "disagree": 1}, "on_each_pair's_order": {"agree": 10, "disagree": 0}, "mean_difference": 11.7, "mean_absolute_difference_as_percent_of_the_mean_size": 42.3, "mean_absolute_difference_in_changes_between_members_as_percent_of_their_mean_size": 1.4}, "PBEsol against r²SCAN+rVV10": {"on_each_member's_sign": {"agree": 5, "disagree": 0}, "on_each_pair's_order": {"agree": 10, "disagree": 0}, "mean_difference": 5.64, "mean_absolute_difference_as_percent_of_the_mean_size": 20.3, "mean_absolute_difference_in_changes_between_members_as_percent_of_their_mean_size": 8.5}, "LDA against r²SCAN+rVV10": {"on_each_member's_sign": {"agree": 4, "disagree": 1}, "on_each_pair's_order": {"agree": 10, "disagree": 0}, "mean_difference": -3.36, "mean_absolute_difference_as_percent_of_the_mean_size": 12.7, "mean_absolute_difference_in_changes_between_members_as_percent_of_their_mean_size": 12.4}, "HSE06 against r²SCAN+rVV10": {"on_each_member's_sign": {"agree": 4, "disagree": 1}, "on_each_pair's_order": {"agree": 10, "disagree": 0}, "mean_difference": 18.7, "mean_absolute_difference_as_percent_of_the_mean_size": 67.2, "mean_absolute_difference_in_changes_between_members_as_percent_of_their_mean_size": 1.2}}}, {"quantity": "the barrier to one step of the whole wall, in mJ/m²", "methods_and_checks": ["Plane-wave PAW DFT at 0 K in the DFT code. r²SCAN+rVV10, r²SCAN and PBEsol each have their own structures, and the LDA and HSE06 are single points on the first's, scaled to their own lattices. These barriers are for a periodic cell, and none has been checked against a measurement. In AlN eight defects' effects on one changed by 100% of their mean size, on average, in a cell of twice the area."], "members": [{"member": "−3%", "note": "In r²SCAN: The band passes a form that lies at least 31 meV below both its ends (12% of its height), which the values leave out. The barrier counts from the wall's own form, and a band can pass a monoclinic layer that lies lower than its images show.", "r²SCAN": 138.0, "PBEsol": 135.8, "LDA": 151.4, "HSE06": 165.5}, {"member": "−1.5%", "note": "The band passes a form that lies at least 22 meV below both its ends (7% of its height), which the values leave out. The barrier counts from the wall's own form, and a band can pass a monoclinic layer that lies lower than its images show.", "r²SCAN": 166.9, "PBEsol": 161.7, "LDA": 179.9, "HSE06": 196.5}, {"member": "0%", "note": "The barrier counts from the wall's own form, and a band can pass a monoclinic layer that lies lower than its images show.", "PBEsol": 186.5, "LDA": 199.5, "HSE06": 219.7}, {"member": "+1.5%", "note": "The barrier counts from the wall's own form, and a band can pass a monoclinic layer that lies lower than its images show.", "r²SCAN+rVV10": 200.2, "r²SCAN": 208.6, "LDA": 212.8, "HSE06": 235.8}, {"member": "+3%", "note": "The barrier counts from the wall's own form, and a band can pass a monoclinic layer that lies lower than its images show.", "r²SCAN+rVV10": 213.1, "r²SCAN": 222.6, "LDA": 222.3, "HSE06": 249.5}]}]}